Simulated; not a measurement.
{"title": "Ordered monolayers of R–OH (R = phenyl) on bare Cu(100)", "method": "Plane-wave PAW DFT in VASP 6.6.1, at 0 K with no vibrations. rev-vdW-DF2 relaxed the structures, and r²SCAN+rVV10, optB88-vdW and BEEF-vdW are single points on those. The three vdW-DFs use VASP's recommended PAW datasets at 500 eV, and r²SCAN+rVV10 harder ones at 600 eV. The single points have real-space projectors, a dipole correction and on a metal a finer mesh of k-points than the relaxations. Smearing is Gaussian, of 0.15 eV on a metal and otherwise 0.03, and energies are extrapolated to none. At each density, rigid molecules with extended chains were packed from random starts, the learned potential PET-MAD-S with D3 relaxed and varied the best of those, and DFT relaxed the lowest few. The free molecule is the lowest of up to four conformers, with its chain extended.", "known_errors": "This kind of calculation missed our marks against measured monolayers, each of which was compared at its measured density, or else at the one with the lowest energy per molecule. For 33 layers the change of work function was off by 0.5 to 0.6 eV (69 to 87%, by the functional), mostly too negative, which is about as poor as guessing one value. Only 8 of those were measured from a clean face, and there rev-vdW-DF2 was off by 0.4 eV (56%). The tilts of 22 were off by 23° (109%), mostly too large. The thicknesses of 13 were off by 18%, and the densities of 18 by 19%, both mostly too small. The energies are unchecked. A second, harder search of 55 random layers found a packing over 0.1 eV lower for 3 of them, by up to 0.3 eV (16%). It moved their changes of work function, which depend strongly on the packing, by about 0.14 eV (12%) on average, and by up to 1.6 eV. Finer k-points moved 16 layers' energies by at most 0.02 eV (0.3% on average). The layer is a perfect crystal with at most three molecules in its cell, on a flat face. So small a cell can space the heads unevenly, which overstates a layer's crowding. A real layer has disordered chains, domains and pinholes, and may rebuild the face, as thiolates do on Cu, Ag and Au by binding adatoms. The search started from the stated form of the head, with acidic protons free to move, so another form may be lower. No barrier to forming the layer, or to its falling apart, was calculated. The energies leave out the entropy that a gas loses on binding, and any solvent, so they don't by themselves say which density forms. ", "face": {"name": "bare Cu(100)", "made": "The slab was cut from the bulk crystal, with 4 atomic layers. The lowest 2 are held at the bulk's places. It keeps the lattice constants of r²SCAN+rVV10, and was relaxed again in each layer's own cell."}, "molecule": {"formula": "C₆H₆O", "smiles": "Oc1ccccc1", "R": "phenyl"}, "equation": "R–OH → RO* + ½ H₂", "notation": "* marks what is on the face, and a negative energy is downhill from the clean face and the gas. A tilt is from the face's normal, and the thickness runs from the clean face's highest atom to each molecule's highest, both other than H, and is averaged over the cell's molecules. The change of work function is that of the vacuum level over the face, against that under the slab.", "layers": [{"molecules_per_nm²": 5.26, "area_per_molecule_Å²": 19.0, "molecules_in_the_cell": 2, "k_points": "8×6", "energy_of_the_equation_per_molecule_eV": {"rev-vdW-DF2": -0.69, "r²SCAN+rVV10": -0.94, "optB88-vdW": -0.9, "BEEF-vdW": -0.23}, "energy_per_area_in_rev-vdW-DF2_eV_per_nm²": -3.6, "change_of_work_function_eV": {"rev-vdW-DF2": -0.55, "r²SCAN+rVV10": -0.51, "optB88-vdW": -0.52, "BEEF-vdW": -0.36}, "work_function_of_the_clean_slab_eV": {"rev-vdW-DF2": 4.81, "r²SCAN+rVV10": 4.66, "optB88-vdW": 4.83, "BEEF-vdW": 4.74}, "tilt_of_each_tail_degrees": [8, 14], "thickness_Å": 5.4, "each_molecule's_bonds_to_the_face_Å": ["O–Cu 2.16, O–Cu 2.16, O–Cu 2.18, O–Cu 2.24", "O–Cu 1.98, O–Cu 1.99"], "packings_relaxed_with_the_potential": 76, "DFT's_other_packings_above_it_eV_per_molecule": [0.1, 0.1]}, {"molecules_per_nm²": 4.51, "area_per_molecule_Å²": 22.2, "molecules_in_the_cell": 2, "k_points": "5×7", "energy_of_the_equation_per_molecule_eV": {"rev-vdW-DF2": -0.75, "r²SCAN+rVV10": -0.99, "optB88-vdW": -0.96, "BEEF-vdW": -0.37}, "energy_per_area_in_rev-vdW-DF2_eV_per_nm²": -3.4, "change_of_work_function_eV": {"rev-vdW-DF2": -0.33, "r²SCAN+rVV10": -0.3, "optB88-vdW": -0.3, "BEEF-vdW": -0.14}, "work_function_of_the_clean_slab_eV": {"rev-vdW-DF2": 4.81, "r²SCAN+rVV10": 4.65, "optB88-vdW": 4.83, "BEEF-vdW": 4.73}, "tilt_of_each_tail_degrees": [30, 15], "thickness_Å": 5.2, "each_molecule's_bonds_to_the_face_Å": ["O–Cu 1.96, O–Cu 1.98", "O–Cu 2.04, O–Cu 2.07"], "packings_relaxed_with_the_potential": 56, "DFT's_other_packings_above_it_eV_per_molecule": [0.03, 0.17]}, {"molecules_per_nm²": 3.94, "area_per_molecule_Å²": 25.4, "molecules_in_the_cell": 2, "k_points": "5×7", "energy_of_the_equation_per_molecule_eV": {"rev-vdW-DF2": -0.81, "r²SCAN+rVV10": -1.09, "optB88-vdW": -0.99, "BEEF-vdW": -0.35}, "energy_per_area_in_rev-vdW-DF2_eV_per_nm²": -3.2, "change_of_work_function_eV": {"rev-vdW-DF2": -0.55, "r²SCAN+rVV10": -0.55, "optB88-vdW": -0.5, "BEEF-vdW": -0.37}, "work_function_of_the_clean_slab_eV": {"rev-vdW-DF2": 4.82, "r²SCAN+rVV10": 4.66, "optB88-vdW": 4.83, "BEEF-vdW": 4.74}, "tilt_of_each_tail_degrees": [20, 61], "thickness_Å": 4.5, "each_molecule's_bonds_to_the_face_Å": ["O–Cu 2.02, O–Cu 2.03", "O–Cu 2.00, O–Cu 2.04, C–Cu 2.38, C–Cu 2.49"], "packings_relaxed_with_the_potential": 69, "DFT's_other_packings_above_it_eV_per_molecule": [0.05, 0.07], "doubts": ["Some of these results are doubtful; see the notes after them."], "notes_on_the_results": {"doubts": ["A ring has leant over, and binds the metal through its own carbons, so its values are unlike an upright layer's, which in BEEF-vdW is often the lower."]}}], "between_the_densities": {"molecules_per_nm²_with_the_lowest_energy_per_molecule": {"rev-vdW-DF2": 3.94, "r²SCAN+rVV10": 3.94, "optB88-vdW": 3.94, "BEEF-vdW": 4.51}, "one_density_is_within_0.05_eV_of_the_lowest_in_every_method": true, "energy_of_each_added_molecule_eV": {"from 3.94 to 4.51 per nm²": {"rev-vdW-DF2": -0.3, "r²SCAN+rVV10": -0.3, "optB88-vdW": -0.7, "BEEF-vdW": -0.5}, "from 4.51 to 5.26 per nm²": {"rev-vdW-DF2": -0.3, "r²SCAN+rVV10": -0.6, "optB88-vdW": -0.6, "BEEF-vdW": 0.6}}, "note": "An added molecule's energy is a small difference between two layers, which magnifies their errors several times."}, "structure_of_one_layer": {"molecules_per_nm²": 4.51, "cell_Å": [[-7.552, 2.518, 0.0], [-2.518, -5.035, 0.0], [0.0, 0.0, 30.0]], "atoms_Å": ["Cu -6.29 -1.26 1.00 held", "Cu -5.04 0.00 2.78 held", "Cu -3.79 1.25 4.64", "Cu -5.05 -2.54 6.43", "Cu -6.29 1.26 1.00 held", "Cu -7.55 -2.52 2.78 held", "Cu -6.29 -1.26 4.59", "Cu -4.99 0.01 6.47", "Cu -3.78 -1.26 1.00 held", "Cu -2.52 0.00 2.78 held", "Cu -3.77 -3.76 4.63", "Cu -2.54 -2.43 6.51", "Cu -3.78 1.26 1.00 held", "Cu -5.04 -2.52 2.78 held", "Cu -3.77 -1.27 4.64", "Cu -2.53 0.02 6.41", "Cu -1.26 -1.26 1.00 held", "Cu 0.00 0.00 2.78 held", "Cu -8.82 -1.26 4.63", "Cu -7.57 0.01 6.42", "Cu -3.78 -3.78 1.00 held", "Cu -2.52 -2.52 2.78 held", "Cu -1.25 -1.27 4.66", "Cu -0.01 -0.04 6.47", "Cu -8.81 -1.26 1.00 held", "Cu -7.55 0.00 2.78 held", "Cu -6.30 1.27 4.65", "Cu -7.54 -2.53 6.42", "O -10.05 -1.28 7.95", "C -10.82 -1.33 9.07", "C -11.12 -2.57 9.68", "C -11.82 -2.60 10.88", "C -12.24 -1.42 11.49", "C -11.98 -0.19 10.87", "C -11.28 -0.14 9.67", "H -10.75 -3.49 9.22", "H -12.03 -3.57 11.35", "H -12.78 -1.45 12.44", "H -12.32 0.74 11.33", "H -11.04 0.82 9.20", "O -6.32 -0.89 7.77", "C -6.44 -0.56 9.11", "C -5.55 0.34 9.71", "C -5.71 0.67 11.05", "C -6.75 0.12 11.80", "C -7.63 -0.78 11.20", "C -7.48 -1.13 9.86", "H -4.73 0.77 9.12", "H -5.01 1.38 11.51", "H -6.88 0.40 12.85", "H -8.46 -1.22 11.77", "H -8.17 -1.82 9.38"]}, "run_times": ["rev-vdW-DF2 relaxation of a molecule in VASP, with the learned potential PET-MAD-S choosing the steps (13 atoms): 161 s on 32 vCPUs (AMD EPYC).", "single points of a molecule in VASP, in rev-vdW-DF2, optB88-vdW, BEEF-vdW (13 atoms): 359 s on 32 vCPUs (AMD EPYC).", "single points of a molecule in VASP, in r²SCAN+rVV10 (13 atoms): 249 s on 32 vCPUs (AMD EPYC).", "rev-vdW-DF2 relaxation of a molecule in VASP, with the learned potential PET-MAD-S choosing the steps (2 atoms): 160 s on 8 vCPUs (AMD EPYC).", "single points of a molecule in VASP, in rev-vdW-DF2, optB88-vdW, BEEF-vdW (2 atoms): 206 s on 8 vCPUs (AMD EPYC).", "single points of a molecule in VASP, in r²SCAN+rVV10 (2 atoms): 183 s on 8 vCPUs (AMD EPYC).", "search over packings with the learned potential PET-MAD-S and D3, 3 runs (48 to 56 atoms): 205 to 232 s each on 32 vCPUs (Intel Xeon).", "rev-vdW-DF2 relaxation in VASP, with the learned potential PET-MAD-S choosing the steps, 11 runs (24 to 48 atoms): 678 to 1,740 s each on 16 vCPUs (AMD EPYC, Intel Xeon).", "single points in VASP, in rev-vdW-DF2, optB88-vdW, BEEF-vdW, 7 runs (24 to 48 atoms): 1,375 to 2,567 s each on 16 vCPUs (AMD EPYC, Intel Xeon).", "single points in VASP, in r²SCAN+rVV10, 6 runs (24 to 56 atoms): 797 to 3,729 s each on 32 vCPUs (AMD EPYC).", "single points in VASP, in rev-vdW-DF2, with spin (48 atoms): 906 s on 16 vCPUs (AMD EPYC).", "rev-vdW-DF2 relaxation in VASP, with the learned potential PET-MAD-S choosing the steps, 6 runs (52 to 56 atoms): 596 to 1,540 s each on 32 vCPUs (AMD EPYC, Intel Xeon).", "single points in VASP, in rev-vdW-DF2, optB88-vdW, BEEF-vdW, 3 runs (52 to 56 atoms): 1,918 to 2,663 s each on 32 vCPUs (AMD EPYC).", "single points in VASP, in rev-vdW-DF2, with spin, 2 runs (52 to 56 atoms): 536 to 566 s each on 32 vCPUs (AMD EPYC)."]}